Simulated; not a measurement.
{"series": "Ordered monolayers: R = butyl; bare rutile GeO₂(110); 2.80 molecules per nm²", "what_changes": "the head", "about": "These values are gathered from the members' own records, and the series may have further members that aren't given here. A pair of members is compared in the methods that have both. The methods disagree on it if two put it in opposite orders, each by more than any stated margin, and it's otherwise too close to tell if one is within that margin. Signs are counted likewise. A percentage is null where the mean size is within the margin. Agreement between methods doesn't show that they're right.", "quantities": [{"quantity": "the energy of the equation, per molecule, in eV", "methods_and_checks": ["Plane-wave PAW DFT in VASP 6.6.1, at 0 K with no vibrations. rev-vdW-DF2 relaxed the structures, and r²SCAN+rVV10, optB88-vdW and BEEF-vdW are single points on those. These calculations missed our marks against measured monolayers, as their changes of work function are off by 69 to 87%, mostly too negative, and their energies are unchecked. A second, harder search of 55 random layers found a packing over 0.1 eV lower for 3 of them, by up to 0.3 eV (16%). It moved their changes of work function, which depend strongly on the packing, by about 0.14 eV (12%) on average, and by up to 1.6 eV."], "members": [{"member": "R–COOH → RCOO* + H*", "rev-vdW-DF2": -2.37, "r²SCAN+rVV10": -2.76, "optB88-vdW": -2.62, "BEEF-vdW": -1.85}, {"member": "R–NH₂ → RNH₂*", "rev-vdW-DF2": -2.1, "r²SCAN+rVV10": -2.33, "optB88-vdW": -2.29, "BEEF-vdW": -1.58}, {"member": "R–OH → RO* + H*", "rev-vdW-DF2": -1.8, "r²SCAN+rVV10": -2.02, "optB88-vdW": -1.99, "BEEF-vdW": -1.32}, {"member": "R–PO(OH)₂ → RPO₃H* + H*", "rev-vdW-DF2": -3.22, "r²SCAN+rVV10": -3.7, "optB88-vdW": -3.47, "BEEF-vdW": -2.43}, {"member": "R–SH → RS* + H*", "rev-vdW-DF2": -1.74, "r²SCAN+rVV10": -1.92, "optB88-vdW": -1.91, "BEEF-vdW": -1.32}], "agreement": {"margin": 0.1, "all methods": {"on_each_member's_sign": {"agree": 5, "disagree": 0}, "on_each_pair's_order": {"agree": 9, "disagree": 0, "too_close_to_tell": 1}}, "r²SCAN+rVV10 against rev-vdW-DF2": {"on_each_member's_sign": {"agree": 5, "disagree": 0}, "on_each_pair's_order": {"agree": 9, "disagree": 0, "too_close_to_tell": 1}, "mean_difference": -0.3, "mean_absolute_difference_as_percent_of_the_mean_size": 13.4, "mean_absolute_difference_in_changes_between_members_as_percent_of_their_mean_size": 21.8}, "optB88-vdW against rev-vdW-DF2": {"on_each_member's_sign": {"agree": 5, "disagree": 0}, "on_each_pair's_order": {"agree": 9, "disagree": 0, "too_close_to_tell": 1}, "mean_difference": -0.21, "mean_absolute_difference_as_percent_of_the_mean_size": 9.3, "mean_absolute_difference_in_changes_between_members_as_percent_of_their_mean_size": 6.2}, "BEEF-vdW against rev-vdW-DF2": {"on_each_member's_sign": {"agree": 5, "disagree": 0}, "on_each_pair's_order": {"agree": 9, "disagree": 0, "too_close_to_tell": 1}, "mean_difference": 0.546, "mean_absolute_difference_as_percent_of_the_mean_size": 24.3, "mean_absolute_difference_in_changes_between_members_as_percent_of_their_mean_size": 22.1}}}, {"quantity": "the change of work function, in eV", "methods_and_checks": ["Plane-wave PAW DFT in VASP 6.6.1, at 0 K with no vibrations. rev-vdW-DF2 relaxed the structures, and r²SCAN+rVV10, optB88-vdW and BEEF-vdW are single points on those. These calculations missed our marks against measured monolayers, as their changes of work function are off by 69 to 87%, mostly too negative, and their energies are unchecked. A second, harder search of 55 random layers found a packing over 0.1 eV lower for 3 of them, by up to 0.3 eV (16%). It moved their changes of work function, which depend strongly on the packing, by about 0.14 eV (12%) on average, and by up to 1.6 eV."], "members": [{"member": "R–COOH → RCOO* + H*", "rev-vdW-DF2": -2.46, "r²SCAN+rVV10": -2.53, "optB88-vdW": -2.46, "BEEF-vdW": -2.42}, {"member": "R–NH₂ → RNH₂*", "rev-vdW-DF2": -2.81, "r²SCAN+rVV10": -2.87, "optB88-vdW": -2.81, "BEEF-vdW": -2.79}, {"member": "R–OH → RO* + H*", "rev-vdW-DF2": -1.66, "r²SCAN+rVV10": -1.69, "optB88-vdW": -1.66, "BEEF-vdW": -1.6}, {"member": "R–PO(OH)₂ → RPO₃H* + H*", "rev-vdW-DF2": -2.36, "r²SCAN+rVV10": -2.42, "optB88-vdW": -2.36, "BEEF-vdW": -2.31}, {"member": "R–SH → RS* + H*", "rev-vdW-DF2": -1.75, "r²SCAN+rVV10": -1.76, "optB88-vdW": -1.75, "BEEF-vdW": -1.7}], "agreement": {"margin": 0.3, "all methods": {"on_each_member's_sign": {"agree": 5, "disagree": 0}, "on_each_pair's_order": {"agree": 8, "disagree": 0, "too_close_to_tell": 2}}, "r²SCAN+rVV10 against rev-vdW-DF2": {"on_each_member's_sign": {"agree": 5, "disagree": 0}, "on_each_pair's_order": {"agree": 8, "disagree": 0, "too_close_to_tell": 2}, "mean_difference": -0.046, "mean_absolute_difference_as_percent_of_the_mean_size": 2.1, "mean_absolute_difference_in_changes_between_members_as_percent_of_their_mean_size": 5.0}, "optB88-vdW against rev-vdW-DF2": {"on_each_member's_sign": {"agree": 5, "disagree": 0}, "on_each_pair's_order": {"agree": 8, "disagree": 0, "too_close_to_tell": 2}, "mean_difference": 0.0, "mean_absolute_difference_as_percent_of_the_mean_size": 0.0, "mean_absolute_difference_in_changes_between_members_as_percent_of_their_mean_size": 0.0}, "BEEF-vdW against rev-vdW-DF2": {"on_each_member's_sign": {"agree": 5, "disagree": 0}, "on_each_pair's_order": {"agree": 8, "disagree": 0, "too_close_to_tell": 2}, "mean_difference": 0.044, "mean_absolute_difference_as_percent_of_the_mean_size": 2.0, "mean_absolute_difference_in_changes_between_members_as_percent_of_their_mean_size": 3.0}}}]}